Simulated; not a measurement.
{"series": "Ordered monolayers: R = 11-aminoundecyl; bare Ni(111); 5.50 molecules per nm²", "what_changes": "the head", "about": "These values are gathered from the members' own records, and the series may have further members that aren't given here. A pair of members is compared in the methods that have both. The methods disagree on it if two put it in opposite orders, each by more than any stated margin, and it's otherwise too close to tell if one is within that margin. Signs are counted likewise. A percentage is null where the mean size is within the margin. Agreement between methods doesn't show that they're right.", "quantities": [{"quantity": "the energy of the equation, per molecule, in eV", "methods_and_checks": ["Plane-wave PAW DFT in VASP 6.6.1, at 0 K with no vibrations. rev-vdW-DF2 relaxed the structures, and r²SCAN+rVV10, optB88-vdW and BEEF-vdW are single points on those. These calculations missed our marks against measured monolayers, as their changes of work function are off by 69 to 87%, mostly too negative, and their energies are unchecked. A second, harder search of 55 random layers found a packing over 0.1 eV lower for 3 of them, by up to 0.3 eV (16%). It moved their changes of work function, which depend strongly on the packing, by about 0.14 eV (12%) on average, and by up to 1.6 eV."], "members": [{"member": "R–COOH → RCOO* + ½ H₂", "rev-vdW-DF2": -1.78, "r²SCAN+rVV10": -2.15, "optB88-vdW": -2.33, "BEEF-vdW": -1.23}, {"member": "R–SH → RS* + ½ H₂", "rev-vdW-DF2": -2.65, "r²SCAN+rVV10": -2.81, "optB88-vdW": -3.01, "BEEF-vdW": -1.93}], "agreement": {"margin": 0.1, "all methods": {"on_each_member's_sign": {"agree": 2, "disagree": 0}, "on_each_pair's_order": {"agree": 1, "disagree": 0}}, "r²SCAN+rVV10 against rev-vdW-DF2": {"on_each_member's_sign": {"agree": 2, "disagree": 0}, "on_each_pair's_order": {"agree": 1, "disagree": 0}, "mean_difference": -0.265, "mean_absolute_difference_as_percent_of_the_mean_size": 12.0, "mean_absolute_difference_in_changes_between_members_as_percent_of_their_mean_size": 24.1}, "optB88-vdW against rev-vdW-DF2": {"on_each_member's_sign": {"agree": 2, "disagree": 0}, "on_each_pair's_order": {"agree": 1, "disagree": 0}, "mean_difference": -0.455, "mean_absolute_difference_as_percent_of_the_mean_size": 20.5, "mean_absolute_difference_in_changes_between_members_as_percent_of_their_mean_size": 21.8}, "BEEF-vdW against rev-vdW-DF2": {"on_each_member's_sign": {"agree": 2, "disagree": 0}, "on_each_pair's_order": {"agree": 1, "disagree": 0}, "mean_difference": 0.635, "mean_absolute_difference_as_percent_of_the_mean_size": 28.7, "mean_absolute_difference_in_changes_between_members_as_percent_of_their_mean_size": 19.5}}}, {"quantity": "the change of work function, in eV", "methods_and_checks": ["Plane-wave PAW DFT in VASP 6.6.1, at 0 K with no vibrations. rev-vdW-DF2 relaxed the structures, and r²SCAN+rVV10, optB88-vdW and BEEF-vdW are single points on those. These calculations missed our marks against measured monolayers, as their changes of work function are off by 69 to 87%, mostly too negative, and their energies are unchecked. A second, harder search of 55 random layers found a packing over 0.1 eV lower for 3 of them, by up to 0.3 eV (16%). It moved their changes of work function, which depend strongly on the packing, by about 0.14 eV (12%) on average, and by up to 1.6 eV."], "members": [{"member": "R–COOH → RCOO* + ½ H₂", "rev-vdW-DF2": -2.31, "r²SCAN+rVV10": -2.17, "optB88-vdW": -2.24, "BEEF-vdW": -2.07}, {"member": "R–SH → RS* + ½ H₂", "rev-vdW-DF2": -1.68, "r²SCAN+rVV10": -1.51, "optB88-vdW": -1.61, "BEEF-vdW": -1.47}], "agreement": {"margin": 0.3, "all methods": {"on_each_member's_sign": {"agree": 2, "disagree": 0}, "on_each_pair's_order": {"agree": 1, "disagree": 0}}, "r²SCAN+rVV10 against rev-vdW-DF2": {"on_each_member's_sign": {"agree": 2, "disagree": 0}, "on_each_pair's_order": {"agree": 1, "disagree": 0}, "mean_difference": 0.155, "mean_absolute_difference_as_percent_of_the_mean_size": 7.8, "mean_absolute_difference_in_changes_between_members_as_percent_of_their_mean_size": 4.8}, "optB88-vdW against rev-vdW-DF2": {"on_each_member's_sign": {"agree": 2, "disagree": 0}, "on_each_pair's_order": {"agree": 1, "disagree": 0}, "mean_difference": 0.07, "mean_absolute_difference_as_percent_of_the_mean_size": 3.5, "mean_absolute_difference_in_changes_between_members_as_percent_of_their_mean_size": 0.0}, "BEEF-vdW against rev-vdW-DF2": {"on_each_member's_sign": {"agree": 2, "disagree": 0}, "on_each_pair's_order": {"agree": 1, "disagree": 0}, "mean_difference": 0.225, "mean_absolute_difference_as_percent_of_the_mean_size": 11.3, "mean_absolute_difference_in_changes_between_members_as_percent_of_their_mean_size": 4.8}}}]}